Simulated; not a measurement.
{"series": "Single impacts of F at 25 eV on bare W(110), along the normal", "what_changes": "the aim", "about": "These values are gathered from the members' own records, and the series may have further members that aren't given here. A pair of members is compared in the methods that have both. The methods disagree on it if two put it in opposite orders, each by more than any stated margin, and it's otherwise too close to tell if one is within that margin. Signs are counted likewise. A percentage is null where the mean size is within the margin. Agreement between methods doesn't show that they're right.", "quantities": [{"quantity": "the share of its energy that the projectile takes away, in %", "methods_and_checks": ["Each value is from one trajectory of a neutral atom into a slab at rest, by Born–Oppenheimer dynamics in VASP in the functional that is named. It hasn't been checked against measurements. The periodic cells are small, which can change what leaves and the damage. Such cells were tested against much larger ones with Ar, on a learned potential. Where either cell lost an atom off its top, both lost as many in about 70%. The counts of broken bonds differed by 28% of their mean. Bonds are judged by distance."], "members": [{"member": "a point 0.1 Å from the highest W atom", "note": "In r²SCAN: The F is reflected, and keeps 17.47 eV (69.9% of its energy). Nothing else leaves within 148 fs. No bond is left broken or new. Its own record lists a doubt.", "r²SCAN": 69.9}, {"member": "point 1 of an evenly scattered sequence", "note": "In r²SCAN: The F is reflected, and keeps 17.71 eV (70.8% of its energy). Nothing else leaves within 145 fs. No bond is left broken or new.", "r²SCAN": 70.8}]}, {"quantity": "the projectile's greatest depth beneath the host's highest atom, in Å", "methods_and_checks": ["Each value is from one trajectory of a neutral atom into a slab at rest, by Born–Oppenheimer dynamics in VASP in the functional that is named. It hasn't been checked against measurements."], "members": [{"member": "a point 0.1 Å from the highest W atom", "note": "Its own record lists a doubt.", "r²SCAN": -1.17}, {"member": "point 1 of an evenly scattered sequence", "r²SCAN": -0.68}]}, {"quantity": "the greatest kinetic energy of any of the slab's atoms, in eV", "methods_and_checks": ["Each value is from one trajectory of a neutral atom into a slab at rest, by Born–Oppenheimer dynamics in VASP in the functional that is named. It hasn't been checked against measurements."], "members": [{"member": "a point 0.1 Å from the highest W atom", "note": "Its own record lists a doubt.", "r²SCAN": 7.81}, {"member": "point 1 of an evenly scattered sequence", "r²SCAN": 4.43}]}, {"quantity": "the potential energy at the step with the greatest force on the projectile, in eV", "methods_and_checks": ["Single points in VASP on structures from one r²SCAN trajectory for each member, counted from the slab at rest and the projectile far away. All the methods share those structures, and what an impact leaves is partly chance, so their agreement doesn't make a jump between members a trend. No such energy has been checked against a measurement."], "members": [{"member": "a point 0.1 Å from the highest W atom", "note": "Its own record lists a doubt.", "r²SCAN": 22.93, "r²SCAN+rVV10": 22.83, "PBEsol": 22.23, "RPBE": 23.8}, {"member": "point 1 of an evenly scattered sequence", "r²SCAN": 12.69, "r²SCAN+rVV10": 12.57, "PBEsol": 11.99, "RPBE": 13.54}], "agreement": {"margin": 0.2, "all methods": {"on_each_member's_sign": {"agree": 2, "disagree": 0}, "on_each_pair's_order": {"agree": 1, "disagree": 0}}, "r²SCAN+rVV10 against r²SCAN": {"on_each_member's_sign": {"agree": 2, "disagree": 0}, "on_each_pair's_order": {"agree": 1, "disagree": 0}, "mean_difference": -0.11, "mean_absolute_difference_as_percent_of_the_mean_size": 0.6, "mean_absolute_difference_in_changes_between_members_as_percent_of_their_mean_size": 0.2}, "PBEsol against r²SCAN": {"on_each_member's_sign": {"agree": 2, "disagree": 0}, "on_each_pair's_order": {"agree": 1, "disagree": 0}, "mean_difference": -0.7, "mean_absolute_difference_as_percent_of_the_mean_size": 3.9, "mean_absolute_difference_in_changes_between_members_as_percent_of_their_mean_size": 0.0}, "RPBE against r²SCAN": {"on_each_member's_sign": {"agree": 2, "disagree": 0}, "on_each_pair's_order": {"agree": 1, "disagree": 0}, "mean_difference": 0.86, "mean_absolute_difference_as_percent_of_the_mean_size": 4.8, "mean_absolute_difference_in_changes_between_members_as_percent_of_their_mean_size": 0.2}}}]}